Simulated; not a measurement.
{"material": "I-43d Bi₄Si₃O₁₂(100) on 4H SiC(11-20)", "family": "junctions of semiconductors and insulators", "design": {"substrate": "SiC 4H", "film": "Bi4Si3O12", "fit": 1}, "method": "One abrupt interface between two stoichiometric slabs in vacuum, at 0 K, with the film strained to the substrate. Indices are on the axes of each space group's standard setting. Each crystal was relaxed beforehand in r²SCAN+rVV10 in VASP. The learned potential PET-MAD ranked its faces and endings, and with D3 chose the arrangement, and but for magnetic metals and some other magnets set the film's thinning and inner displacements and each slab's far face, which DFT holds as they are. r²SCAN+rVV10 in our DFT code (PAW, 480 eV, dipole correction) relaxed up to 6 Å on each side of the interface, and the same atoms of each slab alone, for up to three pairs of endings. The values are those of the pair with the highest work of separation less the cost of its two cuts, which is the potential's less what the bare slabs gain in DFT. Band edges are those of the unstrained bulk crystals in HSE06, plus any spin–orbit shift, lined up by the atoms' potentials in each slab's middle, and followed to the interface along any field there. The spin–orbit shifts of Bi₄Si₃O₁₂ are HSE06's own, on that build. They're how far the whole zone's edges move, against the mean potential, when the coupling is turned on.", "check_against_measurements": {"summary": "The valence offsets were compared with published measurements on 103 pairs, whatever face was measured, and the conduction offsets on 40, many of them derived from measured gaps. They were 0.91 and 0.93 eV off (root mean square). Half of the valence offsets were within 0.38 eV, but 19 missed by over 1 eV, and the worst by 3.9 eV. Sorted afterwards, those with a face that is said to be made neutral by a partly filled plane, or with a warning of a field, did no better than predicting no change, and those with a gap of over 6 eV were about 1.2 eV off. The work and the dipole are unchecked. About a fifth of the library was added after this comparison: most of its magnets, ordered alloys and semimetals, every crystal of over 24 atoms, and those with Pr, Nd or a noble gas.", "properties": {"valence offset": {"bar": "missed, with a mean error in a change of 0.92 eV, against a bar of 0.35 and 1.76 for predicting no change", "least_change_taken_as_resolved": "0.95 eV"}, "conduction offset": {"bar": "missed, with a mean error in a change of 0.70 eV, against a bar of 0.35 and 1.42 for predicting no change", "least_change_taken_as_resolved": "0.95 eV"}}}, "warnings": ["Only those faces of Bi₄Si₃O₁₂ that have small cells were tried, so it may have one of lower energy.", "Nothing tests how far the two crystals would react in time, or whether this interface could be grown. Other faces, endings or oxygen contents can give very different values."], "caution": "Some of these results are doubtful; see the notes after them.", "substrate": {"formula": "SiC", "space_group": "P6_3mc (4H)", "lattice_lengths_A": [3.074, 3.074, 10.063], "face": "(11-20)", "cells_in_the_ending": 1, "outer_planes_before_relaxing": "Si₄C₄, Si₄C₄ at 1.5 Å", "on_the_relaxed_bare_face": "each element's outermost atom lies at a depth of 0.0 Å for C and 0.2 Å for Si", "hse06_gap_eV": 3.14, "r2scan_rvv10_gap_without_spin_orbit_coupling_eV": 2.57, "spin_orbit_coupling_included": false, "bare_ionisation_energy_eV": 6.57, "bare_electron_affinity_eV": 3.43}, "film": {"formula": "Bi4Si3O12", "space_group": "I-43d", "lattice_lengths_A": [10.239, 10.239, 10.239], "face": "(100)", "cells_in_the_ending": 1, "outer_planes_before_relaxing": "O, O at 0.6 Å, Si at 1.2 Å, O₃ at 1.7 Å (the cut goes through a plane of Si₂, and leaves it partly filled, with Si)", "on_the_relaxed_bare_face": "each element's outermost atom lies at a depth of 0.0 Å for O, 1.1 Å for Si and 1.3 Å for Bi", "note": "The lattice lengths are the unstrained crystal's, and the bare levels the strained film's.", "hse06_gap_eV": 4.69, "r2scan_rvv10_gap_without_spin_orbit_coupling_eV": 4.54, "spin_orbit_coupling_included": true, "bare_ionisation_energy_eV": 7.46, "bare_electron_affinity_eV": 2.77}, "fit": "1 cell of Bi₄Si₃O₁₂(100) on 2 of SiC(11-20), with [001] along [0001], in 107.2 Å² and 344 atoms; the film is strained by +4.0% and −1.7% in the plane and −0.2% along its normal", "values": {"valence_offset_eV": -1.82, "conduction_offset_eV": -0.27, "work_of_separation_J_per_m2": 1.4, "shortest_distance_across_A": 1.65, "interface_dipole_eV": -0.94, "alignment": "staggered (type II), with the lower conduction edge in Bi₄Si₃O₁₂ and the higher valence edge in SiC"}, "standard_errors": {}, "definitions": {"valence_offset_eV": "The film's valence edge less the substrate's.", "conduction_offset_eV": "The film's conduction edge less the substrate's.", "work_of_separation_J_per_m2": "The energy to part the interface into two relaxed slabs, with the film still strained.", "shortest_distance_across_A": "The shortest distance between an atom of the substrate and one of the film.", "interface_dipole_eV": "How far joining raises the film's levels against the substrate's, from where a common vacuum level puts them."}, "search": ["the learned potential PET-MAD, with D3's dispersion, relaxed 32 placings, and has a work of separation of 1.52 J/m² for this one", "SiC ends, before relaxing and in one cell of its face, in Si₄C₄, Si₄C₄ at 1.5 Å", "Bi₄Si₃O₁₂ ends, before relaxing and in one cell of its face, in O, O at 0.6 Å, Si at 1.2 Å, O₃ at 1.7 Å (the cut goes through a plane of Si₂, and leaves it partly filled, with Si)"], "other_endings": [], "bonding": "shortest distance across 1.65 Å (O–Si, the film's atom first); contacts within 1.17 times their covalent radii and 0.7 Å of both atoms' shortest: O–Si 2.8 per nm² at 1.65 Å, Bi–C 0.9 per nm² at 2.44 Å", "structure": {"cell_A": [[0.0, 10.063, 0.0], [-10.649, 0.0, 0.0], [0.0, 0.0, 53.76]], "symbols": "Si Si Si Si C C C C Si Si Si Si C C C C Si Si Si Si C C C C Si Si Si Si C C C C Si Si Si Si C C C C Si Si Si Si C C C C Si Si Si Si C C C C Si Si Si Si C C C C Si Si Si Si C C C C Si Si Si Si C C C C Si Si Si Si C C C C Si Si Si Si C C C C Si Si Si Si C C C C Si Si Si Si C C C C Si Si Si Si C C C C Si Si Si Si C C C C Si Si Si Si C C C C Si Si Si Si C C C C Si Si Si Si C C C C Si Si Si Si C C C C Si Si Si Si C C C C Si Si Si Si C C C C Si Si Si Si C C C C Si Si Si Si C C C C O O Si O O O Bi Bi O Si O O Bi Bi O O O O Si Si O O O O Bi Bi O O Si O O Bi Bi O O O O Si Si O O O O Bi Bi O O Si O O Bi Bi O O O O Si Si O O O O Bi Bi O O Si O O Bi Bi O O O O Si Si O O O O Bi Bi O O Si O O Bi Bi O O O O Si Si O O O O Bi Bi O O Si O O Bi Bi O O O O Si Si O O O O Bi Bi O O Si O O Bi Bi O O O O Si Si O O O O Bi Bi O O Si O Bi Bi O O O Si O O", "substrate_atoms": 192, "positions_from_the_learned_potential_A": [[-2.47, 0.12, 7.38], [-2.86, 5.15, 7.38], [-4.24, 2.62, 7.41], [-1.08, 7.65, 7.41], [-2.68, 1.85, 7.14], [-2.65, 6.88, 7.14], [-4.42, 4.35, 7.22], [-0.91, 9.38, 7.22], [-5.31, 10.05, 8.66], [-5.35, 5.02, 8.65], [-1.78, 2.51, 8.63], [-3.55, 7.54, 8.63], [-5.35, 1.87, 8.67], [-5.3, 6.9, 8.67], [-1.77, 4.39, 8.67], [-3.56, 9.42, 8.67], [-2.65, 10.06, 10.24], [-2.68, 5.03, 10.24], [-4.44, 2.52, 10.24], [-0.89, 7.55, 10.24], [-2.66, 1.89, 10.21], [-2.67, 6.92, 10.21], [-4.45, 4.41, 10.22], [-0.87, 9.44, 10.23], [-5.32, 10.06, 11.76], [-5.33, 5.03, 11.76], [-1.78, 2.51, 11.76], [-3.55, 7.54, 11.76], [-5.33, 1.88, 11.76], [-5.32, 6.91, 11.76], [-1.78, 4.41, 11.76], [-3.55, 9.44, 11.76], [-2.66, 10.06, 13.3], [-2.66, 5.03, 13.3], [-4.44, 2.52, 13.3], [-0.89, 7.55, 13.3], [-2.66, 1.88, 13.3], [-2.66, 6.92, 13.3], [-4.44, 4.41, 13.3], [-0.89, 9.44, 13.3], [-5.32, 10.06, 14.83], [-5.32, 5.03, 14.83], [-1.77, 2.52, 14.83], [-3.55, 7.55, 14.83], [-5.32, 1.88, 14.83], [-5.32, 6.92, 14.83], [-1.77, 4.41, 14.83], [-3.55, 9.44, 14.83], [-2.66, 10.06, 16.37], [-2.66, 5.03, 16.37], [-4.44, 2.52, 16.37], [-0.89, 7.55, 16.37], [-2.66, 1.88, 16.37], [-2.66, 6.92, 16.37], [-4.44, 4.41, 16.37], [-0.89, 9.44, 16.37], [-5.32, 10.06, 17.91], [-5.32, 5.03, 17.91], [-1.77, 2.52, 17.91], [-3.55, 7.55, 17.91], [-5.32, 1.88, 17.91], [-5.32, 6.92, 17.91], [-1.77, 4.41, 17.91], [-3.55, 9.44, 17.91], [-2.66, 10.06, 19.45], [-2.66, 5.03, 19.45], [-4.44, 2.52, 19.45], [-0.89, 7.55, 19.45], [-2.66, 1.89, 19.44], [-2.66, 6.92, 19.44], [-4.44, 4.41, 19.45], [-0.89, 9.44, 19.44], [-5.32, 10.06, 20.94], [-5.33, 5.02, 21.01], [-1.77, 2.52, 20.97], [-3.55, 7.55, 20.97], [-5.32, 1.89, 20.99], [-5.32, 6.91, 21.0], [-1.79, 4.42, 20.99], [-3.55, 9.45, 20.98], [-2.65, 0.0, 22.56], [-2.69, 5.04, 22.57], [-4.43, 2.54, 22.58], [-0.89, 7.55, 22.55], [-2.67, 1.89, 22.55], [-2.67, 6.92, 22.5], [-4.45, 4.41, 22.57], [-0.9, 9.43, 22.52], [-5.2, 0.14, 23.69], [-5.38, 5.05, 24.12], [-1.52, 2.64, 23.81], [-3.6, 7.62, 23.96], [-5.36, 1.85, 24.07], [-5.32, 6.9, 24.11], [-1.73, 4.38, 24.02], [-3.64, 9.46, 24.01], [-7.8, 0.12, 7.38], [-8.18, 5.15, 7.38], [-9.57, 2.62, 7.41], [-6.41, 7.65, 7.41], [-8.0, 1.85, 7.14], [-7.97, 6.88, 7.14], [-9.75, 4.35, 7.22], [-6.23, 9.38, 7.22], [-10.63, 10.05, 8.66], [-0.02, 5.02, 8.65], [-7.1, 2.51, 8.63], [-8.87, 7.54, 8.63], [-0.02, 1.87, 8.67], [-10.63, 6.9, 8.67], [-7.1, 4.39, 8.67], [-8.88, 9.42, 8.67], [-7.98, 10.06, 10.24], [-8.0, 5.03, 10.24], [-9.76, 2.52, 10.24], [-6.21, 7.55, 10.24], [-7.98, 1.89, 10.21], [-7.99, 6.92, 10.21], [-9.78, 4.41, 10.22], [-6.2, 9.44, 10.23], [-10.65, 10.06, 11.76], [-0.0, 5.03, 11.76], [-7.1, 2.51, 11.76], [-8.87, 7.54, 11.76], [-0.0, 1.88, 11.76], [-10.65, 6.91, 11.76], [-7.1, 4.41, 11.76], [-8.87, 9.44, 11.76], [-7.99, 10.06, 13.3], [-7.99, 5.03, 13.3], [-9.76, 2.52, 13.3], [-6.21, 7.55, 13.3], [-7.99, 1.88, 13.3], [-7.99, 6.92, 13.3], [-9.76, 4.41, 13.3], [-6.21, 9.44, 13.3], [-10.65, 10.06, 14.83], [-10.65, 5.03, 14.83], [-7.1, 2.52, 14.83], [-8.87, 7.55, 14.83], [-10.65, 1.88, 14.83], [-10.65, 6.92, 14.83], [-7.1, 4.41, 14.83], [-8.87, 9.44, 14.83], [-7.99, 10.06, 16.37], [-7.99, 5.03, 16.37], [-9.76, 2.52, 16.37], [-6.21, 7.55, 16.37], [-7.99, 1.88, 16.37], [-7.99, 6.92, 16.37], [-9.76, 4.41, 16.37], [-6.21, 9.44, 16.37], [-10.65, 10.06, 17.91], [-10.65, 5.03, 17.91], [-7.1, 2.52, 17.91], [-8.87, 7.55, 17.91], [-10.65, 1.88, 17.91], [-10.65, 6.92, 17.91], [-7.1, 4.41, 17.91], [-8.87, 9.44, 17.91], [-7.99, 10.06, 19.44], [-7.98, 5.02, 19.45], [-9.76, 2.51, 19.45], [-6.21, 7.54, 19.46], [-7.99, 1.88, 19.44], [-7.98, 6.91, 19.44], [-9.76, 4.4, 19.44], [-6.22, 9.43, 19.43], [-0.01, 10.05, 20.99], [-0.0, 5.03, 20.96], [-7.1, 2.52, 20.96], [-8.87, 7.55, 20.97], [-10.65, 1.88, 20.98], [-10.65, 6.92, 20.98], [-7.1, 4.41, 20.99], [-8.88, 9.44, 20.97], [-8.01, 10.04, 22.55], [-7.99, 5.01, 22.57], [-9.76, 2.49, 22.57], [-6.2, 7.52, 22.58], [-8.0, 1.86, 22.51], [-7.95, 6.89, 22.53], [-9.74, 4.38, 22.5], [-6.26, 9.4, 22.47], [-10.59, 0.03, 24.07], [-0.16, 5.15, 23.78], [-6.94, 2.63, 23.79], [-9.05, 7.67, 23.8], [-10.63, 1.83, 24.02], [-10.61, 6.87, 24.04], [-7.09, 4.37, 24.04], [-8.91, 9.39, 23.97], [-9.09, 1.98, 46.55], [-7.52, 9.73, 46.62], [-7.96, 1.05, 45.9], [-8.44, 4.57, 45.34], [-0.7, 4.3, 45.32], [-8.8, 0.35, 44.6], [-0.13, 1.66, 45.06], [-8.58, 8.34, 45.31], [-6.71, 1.85, 45.17], [-9.9, 4.58, 44.61], [-6.71, 7.82, 44.62], [-2.43, 1.04, 44.59], [-2.74, 4.92, 44.02], [-6.66, 3.8, 44.37], [-4.86, 5.93, 43.99], [-4.1, 3.24, 44.39], [-9.85, 3.17, 43.67], [-9.93, 5.93, 43.73], [-3.27, 2.0, 43.65], [-5.86, 7.09, 43.46], [-0.2, 0.8, 42.9], [-9.36, 8.45, 43.06], [-5.02, 8.32, 42.72], [-4.22, 1.08, 42.66], [-2.92, 8.87, 42.58], [-6.35, 0.42, 42.64], [-2.27, 3.02, 42.7], [-6.91, 6.46, 42.35], [-10.0, 9.67, 42.19], [-6.8, 2.58, 42.26], [-2.55, 6.71, 42.19], [-0.04, 2.91, 41.67], [-9.14, 6.47, 41.84], [-8.63, 4.28, 41.44], [-0.74, 4.96, 41.5], [-0.54, 8.96, 41.29], [-8.74, 0.24, 41.32], [-1.96, 5.86, 40.92], [-7.36, 3.42, 40.94], [-3.42, 9.05, 40.54], [-5.9, 0.21, 40.54], [-3.24, 5.02, 40.32], [-6.08, 4.23, 40.32], [-5.57, 6.33, 40.11], [-3.74, 2.93, 40.11], [-1.36, 6.76, 39.72], [-7.96, 2.5, 39.72], [-4.66, 9.66, 39.66], [-1.6, 2.71, 39.59], [-7.72, 6.55, 39.59], [-8.23, 0.41, 39.23], [-1.09, 8.85, 39.23], [-10.37, 0.92, 38.99], [-9.59, 8.34, 38.99], [-5.3, 8.46, 38.77], [-4.02, 0.8, 38.77], [-8.65, 7.14, 38.39], [-0.66, 2.11, 38.39], [-5.3, 5.83, 38.0], [-4.02, 3.43, 38.0], [-10.37, 3.3, 37.78], [-9.59, 5.95, 37.78], [-8.23, 3.82, 37.54], [-1.08, 5.44, 37.54], [-7.72, 7.74, 37.18], [-1.6, 1.52, 37.18], [-4.66, 4.63, 37.11], [-1.36, 7.53, 37.06], [-7.96, 1.73, 37.06], [-5.58, 7.96, 36.67], [-3.74, 1.3, 36.67], [-3.24, 9.26, 36.45], [-6.08, 10.06, 36.45], [-5.9, 4.02, 36.23], [-3.42, 5.24, 36.23], [-7.32, 0.86, 35.83], [-2.0, 8.4, 35.83], [-8.75, 4.02, 35.43], [-0.57, 5.24, 35.44], [-8.57, 10.05, 35.21], [-0.75, 9.26, 35.21], [-0.25, 1.3, 35.0], [-9.07, 7.96, 35.0], [-6.69, 1.73, 34.61], [-2.63, 7.53, 34.61], [-9.98, 4.63, 34.56], [-6.92, 7.74, 34.48], [-2.39, 1.52, 34.48], [-2.91, 5.44, 34.12], [-6.41, 3.82, 34.12], [-5.05, 5.95, 33.88], [-4.27, 3.31, 33.88], [-10.62, 3.43, 33.66], [-9.34, 5.83, 33.66], [-3.33, 2.11, 33.28], [-5.99, 7.14, 33.28], [-10.62, 0.8, 32.9], [-9.34, 8.46, 32.9], [-5.05, 8.34, 32.67], [-4.27, 0.92, 32.67], [-2.91, 8.85, 32.44], [-6.41, 0.4, 32.44], [-2.4, 2.71, 32.07], [-6.92, 6.55, 32.07], [-9.98, 9.66, 32.0], [-6.69, 2.5, 31.95], [-2.63, 6.76, 31.95], [-0.25, 2.93, 31.56], [-9.07, 6.33, 31.56], [-8.56, 4.23, 31.34], [-0.75, 5.02, 31.34], [-0.57, 9.01, 31.16], [-8.79, 0.24, 31.07], [-2.04, 5.82, 30.76], [-7.32, 3.38, 30.73], [-3.41, 9.2, 30.3], [-6.01, 0.12, 30.32], [-3.3, 4.95, 30.24], [-6.13, 4.24, 30.05], [-5.57, 6.38, 29.98], [-3.73, 2.9, 29.83], [-1.43, 6.61, 29.44], [-8.0, 2.57, 29.43], [-4.74, 9.63, 29.44], [-1.54, 2.85, 29.27], [-7.61, 6.74, 29.49], [-8.39, 0.3, 29.03], [-1.17, 8.84, 29.06], [-10.5, 0.86, 28.7], [-9.51, 8.35, 28.88], [-5.31, 8.31, 28.68], [-4.34, 0.81, 28.47], [-8.57, 7.16, 28.24], [-0.64, 2.17, 28.07], [-5.81, 5.75, 27.5], [-4.28, 3.44, 27.79], [-10.15, 3.19, 27.53], [-9.37, 5.76, 27.93], [-8.23, 3.97, 27.61], [-1.26, 5.53, 27.44], [-7.83, 7.7, 26.91], [-1.65, 1.85, 26.86], [-4.47, 4.86, 27.04], [-0.8, 7.54, 27.03], [-5.77, 7.76, 26.44], [-3.56, 1.08, 26.43], [-2.76, 9.21, 27.02], [-4.6, 4.54, 25.47], [-3.31, 5.92, 27.41], [-1.75, 8.4, 26.02], [-0.83, 9.5, 25.32], [-2.62, 7.28, 25.24]], "relaxed_positions_A": [[-2.47, 0.12, 7.38], [-2.86, 5.15, 7.38], [-4.24, 2.62, 7.41], [-1.08, 7.65, 7.41], [-2.68, 1.85, 7.14], [-2.65, 6.88, 7.14], [-4.42, 4.35, 7.22], [-0.91, 9.38, 7.22], [-5.31, 10.05, 8.66], [-5.35, 5.02, 8.65], [-1.78, 2.51, 8.63], [-3.55, 7.54, 8.63], [-5.35, 1.87, 8.67], [-5.3, 6.9, 8.67], [-1.77, 4.39, 8.67], [-3.56, 9.42, 8.67], [-2.65, 10.06, 10.24], [-2.68, 5.03, 10.24], [-4.44, 2.52, 10.24], [-0.89, 7.55, 10.24], [-2.66, 1.89, 10.21], [-2.67, 6.92, 10.21], [-4.45, 4.41, 10.22], [-0.87, 9.44, 10.23], [-5.32, 10.06, 11.76], [-5.33, 5.03, 11.76], [-1.78, 2.51, 11.76], [-3.55, 7.54, 11.76], [-5.33, 1.88, 11.76], [-5.32, 6.91, 11.76], [-1.78, 4.41, 11.76], [-3.55, 9.44, 11.76], [-2.66, 10.06, 13.3], [-2.66, 5.03, 13.3], [-4.44, 2.52, 13.3], [-0.89, 7.55, 13.3], [-2.66, 1.88, 13.3], [-2.66, 6.92, 13.3], [-4.44, 4.41, 13.3], [-0.89, 9.44, 13.3], [-5.32, 10.06, 14.83], [-5.32, 5.03, 14.83], [-1.77, 2.52, 14.83], [-3.55, 7.55, 14.83], [-5.32, 1.88, 14.83], [-5.32, 6.92, 14.83], [-1.77, 4.41, 14.83], [-3.55, 9.44, 14.83], [-2.66, 10.06, 16.37], [-2.66, 5.03, 16.37], [-4.44, 2.52, 16.37], [-0.89, 7.55, 16.37], [-2.66, 1.88, 16.37], [-2.66, 6.92, 16.37], [-4.44, 4.41, 16.37], [-0.89, 9.44, 16.37], [-5.32, 10.06, 17.91], [-5.32, 5.03, 17.91], [-1.77, 2.52, 17.91], [-3.55, 7.55, 17.91], [-5.32, 1.88, 17.91], [-5.32, 6.92, 17.91], [-1.77, 4.41, 17.91], [-3.55, 9.44, 17.91], [-2.66, 10.06, 19.45], [-2.66, 5.03, 19.45], [-4.44, 2.52, 19.45], [-0.89, 7.55, 19.45], [-2.67, 1.88, 19.45], [-2.66, 6.92, 19.44], [-4.44, 4.41, 19.46], [-0.89, 9.44, 19.44], [-5.31, 10.06, 20.95], [-5.32, 5.02, 21.01], [-1.77, 2.52, 20.98], [-3.54, 7.54, 20.97], [-5.31, 1.89, 21.0], [-5.32, 6.91, 21.0], [-1.79, 4.41, 21.0], [-3.54, 9.44, 20.98], [-2.65, 0.0, 22.56], [-2.69, 5.03, 22.57], [-4.43, 2.53, 22.6], [-0.89, 7.56, 22.57], [-2.67, 1.89, 22.57], [-2.67, 6.91, 22.5], [-4.46, 4.41, 22.58], [-0.89, 9.44, 22.54], [-5.22, 0.12, 23.71], [-5.38, 5.03, 24.12], [-1.51, 2.63, 23.83], [-3.6, 7.6, 23.95], [-5.38, 1.84, 24.08], [-5.31, 6.88, 24.11], [-1.72, 4.37, 24.03], [-3.66, 9.44, 24.01], [-7.8, 0.12, 7.38], [-8.18, 5.15, 7.38], [-9.57, 2.62, 7.41], [-6.41, 7.65, 7.41], [-8.0, 1.85, 7.14], [-7.97, 6.88, 7.14], [-9.75, 4.35, 7.22], [-6.23, 9.38, 7.22], [-10.63, 10.05, 8.66], [-0.02, 5.02, 8.65], [-7.1, 2.51, 8.63], [-8.87, 7.54, 8.63], [-0.02, 1.87, 8.67], [-10.63, 6.9, 8.67], [-7.1, 4.39, 8.67], [-8.88, 9.42, 8.67], [-7.98, 10.06, 10.24], [-8.0, 5.03, 10.24], [-9.76, 2.52, 10.24], [-6.21, 7.55, 10.24], [-7.98, 1.89, 10.21], [-7.99, 6.92, 10.21], [-9.78, 4.41, 10.22], [-6.2, 9.44, 10.23], [-10.65, 10.06, 11.76], [-0.0, 5.03, 11.76], [-7.1, 2.51, 11.76], [-8.87, 7.54, 11.76], [-0.0, 1.88, 11.76], [-10.65, 6.91, 11.76], [-7.1, 4.41, 11.76], [-8.87, 9.44, 11.76], [-7.99, 10.06, 13.3], [-7.99, 5.03, 13.3], [-9.76, 2.52, 13.3], [-6.21, 7.55, 13.3], [-7.99, 1.88, 13.3], [-7.99, 6.92, 13.3], [-9.76, 4.41, 13.3], [-6.21, 9.44, 13.3], [-10.65, 10.06, 14.83], [-10.65, 5.03, 14.83], [-7.1, 2.52, 14.83], [-8.87, 7.55, 14.83], [-10.65, 1.88, 14.83], [-10.65, 6.92, 14.83], [-7.1, 4.41, 14.83], [-8.87, 9.44, 14.83], [-7.99, 10.06, 16.37], [-7.99, 5.03, 16.37], [-9.76, 2.52, 16.37], [-6.21, 7.55, 16.37], [-7.99, 1.88, 16.37], [-7.99, 6.92, 16.37], [-9.76, 4.41, 16.37], [-6.21, 9.44, 16.37], [-10.65, 10.06, 17.91], [-10.65, 5.03, 17.91], [-7.1, 2.52, 17.91], [-8.87, 7.55, 17.91], [-10.65, 1.88, 17.91], [-10.65, 6.92, 17.91], [-7.1, 4.41, 17.91], [-8.87, 9.44, 17.91], [-7.99, 10.06, 19.44], [-7.98, 5.02, 19.45], [-9.77, 2.51, 19.45], [-6.21, 7.54, 19.46], [-7.99, 1.88, 19.44], [-7.98, 6.91, 19.45], [-9.76, 4.4, 19.45], [-6.22, 9.43, 19.44], [-0.01, 10.06, 20.99], [-0.01, 5.04, 20.97], [-7.09, 2.51, 20.97], [-8.88, 7.55, 20.97], [-10.65, 1.88, 20.98], [-10.65, 6.92, 20.99], [-7.1, 4.4, 20.99], [-8.88, 9.44, 20.97], [-8.02, 10.04, 22.54], [-7.98, 5.01, 22.57], [-9.76, 2.49, 22.57], [-6.2, 7.52, 22.57], [-8.0, 1.86, 22.51], [-7.95, 6.89, 22.53], [-9.73, 4.38, 22.51], [-6.27, 9.39, 22.48], [-10.58, 0.04, 24.07], [-0.13, 5.14, 23.8], [-6.96, 2.61, 23.82], [-9.03, 7.66, 23.82], [-10.59, 1.86, 24.07], [-10.61, 6.87, 24.05], [-7.09, 4.36, 24.05], [-8.9, 9.39, 23.99], [-9.07, 1.94, 46.49], [-7.5, 9.69, 46.56], [-7.94, 1.01, 45.85], [-8.42, 4.53, 45.28], [-0.68, 4.26, 45.26], [-8.78, 0.31, 44.54], [-0.1, 1.62, 45.0], [-8.56, 8.3, 45.25], [-6.68, 1.81, 45.12], [-9.88, 4.53, 44.55], [-6.69, 7.78, 44.56], [-2.41, 1.0, 44.53], [-2.72, 4.88, 43.96], [-6.64, 3.76, 44.31], [-4.84, 5.88, 43.93], [-4.08, 3.19, 44.33], [-9.83, 3.12, 43.61], [-9.91, 5.89, 43.67], [-3.25, 1.96, 43.59], [-5.84, 7.05, 43.4], [-0.17, 0.76, 42.84], [-9.33, 8.41, 43.0], [-5.0, 8.28, 42.67], [-4.2, 1.04, 42.6], [-2.89, 8.83, 42.52], [-6.32, 0.38, 42.58], [-2.25, 2.98, 42.64], [-6.89, 6.42, 42.29], [-9.98, 9.63, 42.13], [-6.78, 2.54, 42.2], [-2.53, 6.67, 42.13], [-0.02, 2.86, 41.61], [-9.12, 6.43, 41.78], [-8.61, 4.24, 41.38], [-0.72, 4.92, 41.45], [-0.52, 8.92, 41.23], [-8.72, 0.2, 41.27], [-1.94, 5.82, 40.86], [-7.34, 3.37, 40.88], [-3.4, 9.01, 40.48], [-5.87, 0.16, 40.48], [-3.22, 4.98, 40.26], [-6.06, 4.19, 40.26], [-5.55, 6.29, 40.05], [-3.72, 2.88, 40.05], [-1.34, 6.72, 39.66], [-7.93, 2.46, 39.66], [-4.64, 9.62, 39.6], [-1.58, 2.67, 39.53], [-7.7, 6.51, 39.53], [-8.21, 0.36, 39.17], [-1.06, 8.81, 39.17], [-10.35, 0.88, 38.93], [-9.57, 8.29, 38.93], [-5.28, 8.42, 38.71], [-4.0, 0.76, 38.71], [-8.63, 7.1, 38.33], [-0.64, 2.07, 38.33], [-5.28, 5.79, 37.94], [-4.0, 3.38, 37.94], [-10.35, 3.26, 37.72], [-9.57, 5.91, 37.72], [-8.21, 3.78, 37.48], [-1.06, 5.39, 37.49], [-7.7, 7.7, 37.12], [-1.58, 1.47, 37.12], [-4.64, 4.59, 37.05], [-1.34, 7.49, 37.0], [-7.93, 1.68, 37.0], [-5.55, 7.92, 36.61], [-3.72, 1.25, 36.61], [-3.22, 9.22, 36.39], [-6.06, 10.01, 36.39], [-5.88, 3.98, 36.17], [-3.4, 5.2, 36.17], [-7.3, 0.81, 35.77], [-1.98, 8.36, 35.77], [-8.72, 3.98, 35.38], [-0.55, 5.2, 35.38], [-8.54, 10.01, 35.15], [-0.73, 9.22, 35.15], [-0.23, 1.25, 34.94], [-9.04, 7.92, 34.94], [-6.66, 1.68, 34.55], [-2.61, 7.49, 34.55], [-9.96, 4.59, 34.5], [-6.9, 7.7, 34.42], [-2.37, 1.47, 34.42], [-2.89, 5.39, 34.06], [-6.39, 3.78, 34.06], [-5.03, 5.91, 33.82], [-4.25, 3.26, 33.83], [-10.6, 3.38, 33.6], [-9.32, 5.79, 33.6], [-3.31, 2.07, 33.22], [-5.97, 7.1, 33.22], [-10.6, 0.76, 32.84], [-9.32, 8.41, 32.84], [-5.03, 8.29, 32.61], [-4.25, 0.88, 32.61], [-2.89, 8.81, 32.38], [-6.39, 0.36, 32.38], [-2.37, 2.67, 32.02], [-6.9, 6.5, 32.01], [-9.96, 9.62, 31.94], [-6.66, 2.46, 31.89], [-2.61, 6.72, 31.89], [-0.23, 2.89, 31.5], [-9.04, 6.29, 31.5], [-8.54, 4.19, 31.28], [-0.73, 4.98, 31.28], [-0.56, 8.96, 31.14], [-8.78, 0.2, 31.01], [-2.02, 5.78, 30.69], [-7.3, 3.34, 30.65], [-3.41, 9.14, 30.27], [-6.0, 0.09, 30.3], [-3.28, 4.9, 30.2], [-6.1, 4.2, 30.0], [-5.54, 6.35, 29.82], [-3.76, 2.86, 29.79], [-1.4, 6.57, 29.38], [-7.96, 2.52, 29.36], [-4.73, 9.6, 29.4], [-1.55, 2.77, 29.28], [-7.61, 6.72, 29.45], [-8.39, 0.28, 28.96], [-1.15, 8.78, 29.01], [-10.48, 0.84, 28.64], [-9.52, 8.3, 28.84], [-5.32, 8.31, 28.62], [-4.32, 0.79, 28.45], [-8.57, 7.13, 28.19], [-0.65, 2.14, 28.05], [-5.8, 5.76, 27.49], [-4.29, 3.43, 27.78], [-10.18, 3.22, 27.55], [-9.34, 5.71, 27.85], [-8.25, 3.93, 27.45], [-1.25, 5.51, 27.29], [-7.83, 7.69, 26.87], [-1.65, 1.86, 26.83], [-4.47, 4.86, 27.03], [-0.78, 7.54, 27.01], [-5.8, 7.82, 26.32], [-3.55, 1.04, 26.39], [-2.74, 9.19, 27.03], [-4.59, 4.52, 25.47], [-3.3, 5.89, 27.43], [-1.74, 8.41, 26.0], [-0.82, 9.53, 25.33], [-2.63, 7.28, 25.24]], "largest_force_eV_per_A": 0.073}, "notes_on_the_results": {"warnings": ["Bi₄Si₃O₁₂'s bare levels, and so the dipole, are those of its partly filled plane, and may be far from a real surface's. So may the line-up, where the crystals hardly bond.", "The joined cell has rearranged, moving an atom of O in Bi₄Si₃O₁₂ by 1.6 Å, and another search could end elsewhere.", "Alone, the slab of Bi₄Si₃O₁₂ has rearranged, moving an atom of Bi by 1.7 Å. Its bare levels are that slab's, and the work is measured against it.", "The comparison with measurements had no search of the whole zone, and took every spin–orbit shift from r²SCAN, so it doesn't test how the edges of Bi₄Si₃O₁₂ are found here."]}, "run_times": ["structure search with the learned potential PET-MAD and D3 (344 atoms): 2,133 s on 16 vCPUs (AMD EPYC).", "r²SCAN+rVV10 potentials and edges of a bulk crystal in our DFT code, 2 runs (8 to 38 atoms): 9 to 25 s each on 16 vCPUs (AMD EPYC).", "HSE06 band edges of a bulk crystal in our DFT code (8 atoms): 6 s on 16 vCPUs (AMD EPYC).", "HSE06 band edges of a bulk crystal in our DFT code (38 atoms): 42 s on 60 vCPUs (AMD EPYC).", "r²SCAN+rVV10 relaxation of a slab in our DFT code, 3 runs (152 to 344 atoms): 98 to 2,448 s each on 16 vCPUs (AMD EPYC).", "r²SCAN+rVV10 single point of a slab in our DFT code, 3 runs (152 to 344 atoms): 41 to 237 s each on 16 vCPUs (AMD EPYC).", "HSE06 band edges of SiC, at listed points and over the zone, in our DFT code (8 atoms): 7 s on 16 vCPUs (AMD EPYC).", "HSE06 band edges of Bi₄Si₃O₁₂, at listed points and over the zone, in our DFT code (38 atoms): 83 s on 16 vCPUs (Intel Xeon).", "HSE06 band edges of Bi₄Si₃O₁₂ over the zone, without and with spin–orbit coupling, each started from r²SCAN, in our DFT code (38 atoms): 3,776 s on 16 vCPUs (Intel Xeon)."]}